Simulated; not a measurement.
{"formula": "Y2Pt3AuSn4", "space_group": "P-4m2", "property": "orbital make-up of the electronic states", "method": {"name": "r²SCAN, with Löwdin's projections of the states", "program": "our DFT code", "known_error": "In our tests on 61 crystals, our DFT code and VASP agreed within 0.05 eV on a centre and 1 point on a share nine times in ten, but another choice of orbitals often changes a share by 10 to 60% of itself, and typically moves a centre by 0.1 eV, or by 0.3 for an early metal's d and 0.7 for a metal's p."}, "notes": ["Our DFT code projects the states on free atoms' orbitals, made orthogonal by Löwdin's method, and our own script averages over energy, so counts and shares are approximate.", "A shell's centre is the mean energy of the middle 80% of its filled states, over all its element's atoms, and its marks are the means around their 10% and 90% points. Its count includes its share of the bonds, so a formally empty shell has one too.", "Energies are from the Fermi level, and states are counted down to −12 eV, or −17 for Y 4d, Sn 5s and Sn 5p. A shell may have gaps between its marks, so its centre is a mean and needn't be a level. Weight in a distant band can pull a mark far out, and the centre too.", "Densities of states are of both spins, and are converged to about 5%, except beside narrow peaks and in dips. Those at the Fermi level are averaged over about 0.1 eV, so beside a steep edge they take in its tail.", "The rest of the states lies in shells that aren't named, such as most elements' outer s, or in no orbital, as between the atoms. Most metals' empty p shells aren't projected on, so their neighbours' counts and shares take in part of that weight.", "The d shell of Y is wide enough to take in part of the neighbours' states, so its weight in the filled states and at the Fermi level can be too high.", "These states are calculated without spin–orbit coupling, which would split Au 5d, Pt 5d and Sn 5p."], "structure": {"cell": {"a": 4.483, "c": 10.978}, "sites": [["Y", "2g", 0, 0.5, 0.2362], ["Pt", "1a", 0, 0, 0], ["Pt", "2g", 0, 0.5, 0.6311], ["Au", "1b", 0.5, 0.5, 0], ["Sn", "1c", 0.5, 0.5, 0.5], ["Sn", "1d", 0, 0, 0.5], ["Sn", "2g", 0, 0.5, 0.8645]], "relaxed_in": "r²SCAN", "starting_structure": "a guess, made by putting other elements into a known structure and scaling its cell"}, "values": {"filled_shells": {"Y 4d": {"electrons_per_atom": 2.0, "centre_eV": -2.31, "lower_mark_eV": -7.0, "upper_mark_eV": -0.3}, "Pt 5d": {"electrons_per_atom": 9.1, "centre_eV": -3.73, "lower_mark_eV": -5.4, "upper_mark_eV": -1.9}, "Au 5d": {"electrons_per_atom": 9.6, "centre_eV": -5.28, "lower_mark_eV": -6.3, "upper_mark_eV": -3.4}, "Sn 5s": {"electrons_per_atom": 1.4, "centre_eV": -8.25, "lower_mark_eV": -10.4, "upper_mark_eV": -2.7}, "Sn 5p": {"electrons_per_atom": 2.9, "centre_eV": -3.72, "lower_mark_eV": -7.0, "upper_mark_eV": -0.7}}, "states_at_the_fermi_level_per_eV_per_atom": 0.37, "mean_states_per_eV_per_atom_in_ranges_from_the_fermi_level": {"−1.5 to 0 eV": 0.52, "−0.3 to 0 eV": 0.42, "0 to 0.3 eV": 0.37, "0 to 1.5 eV": 0.34}, "shares_at_the_fermi_level_percent": {"Y 4d": 34, "Sn 5p": 32, "Pt 5d": 17, "Sn 5s": 5, "Au 5d": 3, "the rest": 10}, "states_at_the_fermi_level_per_eV_per_atom_of_its_element": {"Y 4d": 0.64, "Pt 5d": 0.21, "Au 5d": 0.095, "Sn 5s": 0.047, "Sn 5p": 0.29}}, "ground_state": {"method": "r²SCAN", "program": "our DFT code", "energy_above_hull_meV_per_atom": 126, "magnetic_order": "none"}, "notes_on_the_results": {"notes": ["Within 1.5 eV of the Fermi level the density of states, per eV and atom and averaged over about 0.1 eV, is highest (0.71) at −1.20 eV. Within 1.5 eV of the Fermi level it is lowest (0.23) at the upper end of that range."]}, "run_times": {"this_property": ["Our DFT code, r²SCAN single point with density of states (10 atoms, 256 k-points, 1,350-point k-mesh for the density of states): 37 s on 16 vCPUs (AMD EPYC)."]}}